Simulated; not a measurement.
{"formula": "Ba3MgRhO6", "space_group": "R-3c", "property": "orbital make-up of the electronic states", "method": {"name": "r²SCAN, with Löwdin's projections of the states", "program": "our DFT code", "known_error": "In our tests on 61 crystals, our DFT code and VASP agreed within 0.05 eV on a centre and 1 point on a share nine times in ten, but another choice of orbitals often changes a share by 10 to 60% of itself, and typically moves a centre by 0.1 eV, or by 0.3 for an early metal's d and 0.7 for a metal's p."}, "notes": ["Our DFT code projects the states on free atoms' orbitals, made orthogonal by Löwdin's method, and our own script averages over energy, so counts and shares are approximate.", "A shell's centre is the mean energy of the middle 80% of its filled states, over all its element's atoms, and its marks are the means around their 10% and 90% points. Its count includes its share of the bonds, so a formally empty shell has one too.", "What a shell has below the lowest energy that is counted, as in the 2s bands of N, O and F, is left out, so its count can be short.", "Energies are from the valence-band top, and states are counted down to −12 eV, or −17 for Ba 5p. A shell may have gaps between its marks, so its centre is a mean and needn't be a level. Weight in a distant band can pull a mark far out, and the centre too.", "The shares of the highest filled and the lowest empty state are means over any states that are degenerate with them. Those within 0.3 eV can differ, since a flatter band nearby can outweigh that state.", "The rest of the states lies in shells that aren't named, such as most elements' outer s, or in no orbital, as between the atoms. Most metals' empty p shells aren't projected on, so their neighbours' counts and shares take in part of that weight.", "The empty d shell of Ba is projected on for the shares, and not for the counts.", "The d shell of Ba is wide enough to take in part of the neighbours' states, so its weight in the filled states can be too high.", "These states are calculated without spin–orbit coupling, which would split Ba 5p.", "The remaining notes are on the crystal's structure and ground state.", "r²SCAN can choose the wrong magnetic order, or give one to a crystal that really has none."], "caution": "The crystal's structure or ground state is in some doubt; see the notes after the results.", "values": {"filled_shells": {"Ba 5p": {"electrons_per_atom": 5.8, "centre_eV": -11.7, "lower_mark_eV": -12.2, "upper_mark_eV": -10.4}, "Rh 4d": {"electrons_per_atom": 7.0, "centre_eV": -3.32, "lower_mark_eV": -5.3, "upper_mark_eV": -0.4}, "O 2p": {"electrons_per_atom": 5.2, "centre_eV": -2.72, "lower_mark_eV": -4.9, "upper_mark_eV": -1.2}}, "shares_within_0.3_eV_of_the_valence_band_top_percent": {"Rh 4d": 51, "O 2p": 42, "Ba 5d": 3, "the rest": 3}, "shares_within_0.3_eV_of_the_conduction_band_bottom_percent": {"Rh 4d": 57, "O 2p": 36, "Ba 5d": 4, "the rest": 3}, "shares_of_the_highest_filled_state_percent": {"Rh 4d": 50, "O 2p": 47, "Ba 5d": 1, "the rest": 2}, "shares_of_the_lowest_empty_state_percent": {"Rh 4d": 60, "O 2p": 30, "Ba 5d": 7, "the rest": 3}, "other_spins_edge_below_the_valence_band_top_eV": 0.23, "other_spins_edge_above_the_conduction_band_bottom_eV": 2.4, "top_and_bottom_have_opposite_spins": false}, "structure": {"cell": {"a": 10.175, "c": 11.232}, "sites": [["Ba", "18e", 0.3642, 0, 0.25], ["Mg", "6a", 0, 0, 0.25], ["Rh", "6b", 0, 0, 0], ["O", "36f", 0.0184, 0.1623, 0.3853]], "relaxed_in": "r²SCAN", "starting_structure": "a guess, made by putting other elements into another crystal's structure, and relaxing or resizing it with learned potentials"}, "ground_state": {"method": "r²SCAN", "program": "our DFT code", "energy_above_hull_meV_per_atom": 0, "magnetic_order": "ferromagnetic", "kind_of_order_is_decided_in_this_method": false}, "notes_on_the_results": {"notes": ["The highest energy at which Ba 5p holds most of the states is −11.12 eV, and the next band begins 5.25 eV above that.", "The remaining notes are on the crystal's structure and ground state.", "The magnetic order is undecided, since the lowest states are too close to rank with confidence.", "A distortion to a lower symmetry strains the crystal by up to 1.1% and shifts atoms by up to 0.04 Å, which is averaged out in the structure that is given.", "Without a U, the gap in r²SCAN of a compound with moments on an open d shell can be several times too narrow.", "The ground state leaves out spin–orbit coupling, which is strong on Rh, and can change or remove the moments, and with them the order and any gap."]}, "run_times": {"this_property": ["Our DFT code, r²SCAN single point with density of states, 2 runs (22 atoms, 100 k-points, 8×8×8 k-mesh for the density of states, spin-polarised): 1.9 to 2.2 min each on 16 vCPUs (AMD EPYC).", "Of these, the runs added for the analysis of the shells (methods run: r²SCAN) used 35 vCPU-minutes.", "Of these, the runs added for the analysis of the band edges (methods run: r²SCAN) used 31 vCPU-minutes.", "A calculation may also rest on runs that weren't added for it."]}}